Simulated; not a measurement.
{"film": "amorphous In–Ga–Zn oxide (In:Ga:Zn = 2:3:1)", "defect": "one Cl in place of an O", "series": "Cl atoms in place of O in amorphous In–Ga–Zn oxide (In:Ga:Zn = 2:3:1), from site to site", "method": "Plane-wave PAW DFT in our DFT code, at the one k-point (¼, ¼, ¼) and at the film's own fixed lattice. r²SCAN found the structures, with the middle of a smooth cutoff at 330 eV in the searches and then at 540 eV. HSE06, DD-PBE0 and HISS are single points at those structures, at 510 eV. DD-PBE0 has 1/ε∞ = 0.282 of exact exchange, by the film's calculated ε∞, and HISS is a double range-separated hybrid. An even number of electrons was relaxed without spin, and then tested for a lower magnetic state in r²SCAN, but not in the hybrids. \"HSE06, relaxed\" is no single point, but has each structure converged again in HSE06. At each charge DFT relaxed starting structures about the site. Where a first round of those gave a form of the wanted sort, with an even number of electrons, a learned potential proposed more. The lowest form of that sort was taken, which needn't be the lowest in the cell. Where hops were searched, it then settled, step by step, into any lower minimum that it reaches with its charge kept, either over less than 0.2 eV or, if that minimum is no hop away, by a way no higher than its lowest hop. The film wasn't annealed about it. At +1 it's the ion Cl⁻ at the chosen O's site, or within 2.5 Å of it. At −1, r²SCAN searched for a form that traps two further electrons on metals, of which one lies within 4.2 Å of that site or of the ion. Where there is none, or the level (+1/−1) lies over the conduction edge, it's a shallow donor as far as this search shows, and any such trap is at most metastable. Its starts had the ion at or beside its site, so that form and level are for an ion that has had no time to diffuse away. Parting into a neutral vacancy and a distant ion is often lower, and is estimated apart, where both were calculated. That adds the vacancy's formation energy to that of the added ion that is its cell's lowest in r²SCAN, with no interaction or barrier. Charge 0 wasn't searched, since all three traps of one electron that we tested gave it to the band in a larger cell. A hop moves the defect by over 1.5 Å, or changes which anions are bonded to each other. It keeps its charge all the way, and in r²SCAN has a barrier back of at least 0.15 eV. Ways on which the charge leaves for a band weren't aimed at, and don't count. A move of under 2.5 Å counts only if the ion both loses a metal and gains one. Changing places with an O was hardly searched. A hop may only cross the void that it's in, and leaving that can take several times as much, so the lowest doesn't show how mobile it is. Its hops were aimed at places between the film's atoms. Most leave its own site vacant, though an O may move in. Those by way of a second vacancy, which may be far lower, weren't searched. A hop's barrier is r²SCAN's highest saddle over the start, with no zero-point energy or correction for images. Where it has several, those within 0.1 eV of that one were tested too, and some lower ones, as where its prefactor is large. Its rate adds the waiting time over any of them that lengthens the wait by a quarter or more in some method. An untested one may still be the slowest. A rate is along that one way, and counts no time in any minimum but the start. A hop's end may fall further. A single hop may be undone, so these aren't the activation energies of diffusion. Climbing-image nudged elastic bands (NEBs) ran towards the likeliest neighbouring minima. A saddle was sought at each hump, and any that converged was relaxed down both sides, until saddles, or NEBs with no hump, joined the two ends, or a few rounds had run. The lowest hops found are given, with each sort of end in turn. Rates are from harmonic transition-state theory with quantum modes and no thermal expansion, times Skodje and Truhlar's tunnelling factor for a parabolic barrier. A prefactor is one saddle's rate divided by exp(−barrier/kT), so it includes the zero-point energy, which the barrier leaves out. Every method's rate has r²SCAN's prefactor, in which any other mode within 15 cm⁻¹ of zero counts as 15. The modes are the whole cell's, at the lower cutoff. Structures and charges are r²SCAN's. A way that was still unjoined after a few rounds of NEBs was dropped, unless those put it under every joined hop, in which case more were run. In, Ga and Zn count as bonded to O, F or N within 2.65, 2.35 and 2.5 Å, and to Cl within 0.35 more. Two anions are bonded within 2.1 Å, or 2.3 with Cl. A metal's count of O leaves out an added O₂. Its bond to O is broken or made if it passes that length by 0.15 Å on both sides.", "film's_making": "The film is modelled by 8 cubic, periodic and stoichiometric cells of 174 atoms, with no surface and no hydrogen of their own. A learned potential cooled each from a melt, at 10 K/ps from 1,900 to 700 K, at no pressure. r²SCAN relaxed the cells to zero pressure, though a cube keeps a shear stress of about 1 GPa, and aged them: it put a vacancy (neutral, and +2) or a proton at each O, or a hydride beside each metal atom, relaxed, undid that and relaxed again, and kept any form that was over 0.04 eV lower with no O–O or metal–metal bond. A wider search can still find lower ones. A sputtered or ALD film isn't made so, and its structure may differ.", "known_errors": "At 14 sites of seven such defects in two compositions, r²SCAN's search was repeated with about twice the starts and paths. Two, of F and Cl in an O's place, found lower starts and hadn't ended. Of the others' 14 lowest barriers, eight stayed within 0.05 eV, and six fell, by 3 to 23%, so a lower hop is often missed. Converged again in cells four times as large, in r²SCAN at the lower cutoff, 13 barriers moved by 0.06 eV (root mean square; 4% of their mean), and one of them by about 20%. Another, which moves 26 atoms, didn't converge there. At the same structures, 94 r²SCAN barriers, none of them O₂'s, differed in VASP by 0.05 eV (root mean square; 4% of their mean), and the oxide ion's by 9%. Against the RPA at the same structures, 131 barriers of F, Cl, N₂ and the oxide ion differed by 8% in r²SCAN, 4% in HSE06, 5% in DD-PBE0 and 14% in HISS (root mean squares, over their mean of 1.3 eV). These defects' prefactors weren't tested, and nor was the harmonic approximation.", "lab_check": "We know of no measured barrier or rate that is surely this defect's, so these values are unchecked.", "cell": {"atoms": "In24 Ga36 Zn12 O102", "side_Å": 12.98, "film's_density_g/cm³": 5.81}, "site": "cell 2, site 93 (InGa2), an O that was chosen at random, apart from its cell's others", "charges": [{"charge": "+1", "start": {"it_is": "a chloride ion", "its_anions": [{"atom": "Cl", "its_metals_(and_how_many_O_each_has)": "Ga at 2.33 Å (4 O), In at 2.45 Å (5 O)", "Bader_charge_e": -0.62}]}, "search": "36 relaxations at neighbouring places, 28 NEBs and 25 saddles, some of which may be the same", "hops": [{"hop": "Cl moves to another place", "its_move_Å": 2.46, "its_metals": {"kept": "Ga", "lost": "In", "gained": "GaZn"}, "from_its_site_at_the_start_and_the_end_Å": [0.6, 1.9], "an_O_ends_within_1_Å_of_where_it_was": false, "saddles_on_the_way": 4, "at_the_highest": "a rearrangement on the way", "film's_change": {"furthest_move": "Cl by 2.46 Å", "move_over_0.5_Å": "1 Cl, 5 O and 1 Zn", "bonds_broken": "2 In–O and 1 Zn–O", "bonds_made": "2 Ga–O"}, "saddle": {"its_unstable_mode_moves_most": "Ga", "its_anions": [{"atom": "Cl", "its_metals_(and_how_many_O_each_has)": "Ga at 2.32 Å (4 O), Zn at 2.44 Å (3 O), Ga at 2.54 Å (4 O)", "Bader_charge_e": -0.65}], "moving_O's_metals": "In at 2.13 Å (5 O), In at 2.14 Å (5 O), In at 2.30 Å (5 O)", "atoms_within_3.5_Å_of_the_moving_O_xyz": "O 0.00 0.00 0.00; In 2.11 0.30 0.07; In -0.90 -1.30 1.43; In -1.93 -0.17 -1.25; Ga -0.94 2.03 0.81; O -1.42 0.70 1.96; O -1.67 1.91 -0.89; O 1.85 -1.15 -1.61; O -2.51 -1.66 0.12; Zn 0.13 -2.52 -1.77; O -0.20 -3.08 0.30; O 0.67 2.98 0.77; O 2.46 -0.44 1.99; O -1.31 -1.53 -2.70", "imaginary_wavenumber_cm⁻¹": 111}, "end": {"it_is": "a chloride ion", "its_anions": [{"atom": "Cl", "its_metals_(and_how_many_O_each_has)": "Ga at 2.34 Å (4 O), Zn at 2.43 Å (3 O), Ga at 2.57 Å (4 O)", "Bader_charge_e": -0.65}]}, "end_over_the_start_eV": {"r²SCAN": 0.61, "HSE06": 0.61, "DD-PBE0": 0.62, "HISS": 0.66, "HSE06, relaxed": 0.62}, "barrier_eV": {"r²SCAN": 1.11, "HSE06": 1.15, "DD-PBE0": 1.18, "HISS": 1.28, "HSE06, relaxed": 1.15}, "barrier's_range_across_methods": {"eV": 0.17, "percent_of_their_mean": 14}, "zero-point_change_eV": -0.03, "rates": {"100 °C": {"prefactor_THz": 24.0, "log10_of_the_rate_per_second": {"r²SCAN": -1.6, "HSE06": -2.2, "DD-PBE0": -2.5, "HISS": -3.9, "HSE06, relaxed": -2.1}, "range_in_decades": 2.2}, "250 °C": {"prefactor_THz": 22.0, "log10_of_the_rate_per_second": {"r²SCAN": 2.6, "HSE06": 2.3, "DD-PBE0": 2.0, "HISS": 1.0, "HSE06, relaxed": 2.3}, "range_in_decades": 1.6}, "400 °C": {"prefactor_THz": 21.0, "log10_of_the_rate_per_second": {"r²SCAN": 5.0, "HSE06": 4.7, "DD-PBE0": 4.5, "HISS": 3.8, "HSE06, relaxed": 4.8}, "range_in_decades": 1.2}}}], "barriers_of_the_other_hops_that_were_found,_in_r²SCAN_at_the_lower_cutoff_eV": [1.28, 2.02, 2.89, 3.19, 3.53]}], "note_on_the_runs": "A run of rough relaxations has up to four, with the time of all and the steps of the longest.", "run_times": ["rough r²SCAN relaxations of a search, in our DFT code, 10 runs (174 atoms): 533 to 1,383 s each on 4 vCPUs (AMD EPYC, Intel Xeon).", "rough r²SCAN bands, with their saddles and descents, in our DFT code, 28 runs (174 atoms): 354 to 7,054 s each on 4 vCPUs (AMD EPYC, Intel Xeon).", "r²SCAN saddle search and single point, in our DFT code (174 atoms): 553 s on 8 vCPUs (Intel Xeon).", "single points in HSE06, DD-PBE0, HISS, with the search for lower states, in our DFT code, 2 runs (174 atoms): 64 s each on one H100.", "HSE06 saddle search and single point, in our DFT code (174 atoms): 33 s on one H100.", "r²SCAN relaxation and single point, in our DFT code (174 atoms): 404 s on 8 vCPUs (Intel Xeon).", "HSE06 relaxation and single point, in our DFT code (174 atoms): 22 s on one H100.", "the whole cell's rough r²SCAN force constants, by finite differences, in our DFT code, 2 runs (174 atoms): 191 to 202 s each on one H100."]}